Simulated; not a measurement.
{"property": "cleavage", "host": "SiO2", "host_structure": "α-quartz", "plane": "(0 1 -1 2)", "series": ["The cleavage of α-quartz SiO2", "The cleavage of α-quartz crystals on (0 1 -1 2)"], "definition": "The work of separation is the energy to part the crystal at a cut, per unit area, and so is the sum of the two new faces' energies. The rigid one moves the two sides apart with no atom relaxed, and the traction is its slope with the opening. The cut is the one with the lowest relaxed work that was found in the plane's own cell, and the lowest work also counts any wider cell that was searched. Griffith's toughness is the stress intensity at which a sharp mode-I crack on this plane releases the lowest work, by anisotropic elasticity in plane strain. It is given as a range over the directions of the crack's front. It leaves out lattice trapping and plastic flow, so a ductile metal's real toughness is far higher. The z axis is the plane's normal, so a slab's upper face is (0 1 -1 2).", "method": "r²SCAN in VASP 6.6.1 (a patched build), on 63 atoms that are 16.0 Å thick, in a cell of 4.91 × 10.09 Å, with about 12.5 Å of vacuum once they're apart. The learned potential PET-MAD ranked 21 cuts of the plane's own cell, and searched the lowest for other forms, in 186 relaxations from shakes and bursts of heat. No wider cell was searched. r²SCAN then relaxed the starts that are listed, and every value and structure here is DFT's. No atom was added or removed, and a reconstruction of a longer period would be missed. Forms in which N or O pairs as in a molecule were left out, where there was any other. Proposed forms in which a layer peels off were left out, since in a metastable crystal they begin another phase. So were clean faces on which the search's heat or hard shakes had put an atom on another element's site, or sunk one metal below another, which takes diffusion. The slab's middle, with 17 of its atoms, was held as in the crystal. The rest was relaxed on 4 k-points, and the energy is on 12 k-points, with Gaussian smearing of 0.07 eV and, where its faces differ, a dipole correction. A relaxation had that only if the slab has a gap and its two vacuum levels differ by over 1 eV. The closed cell has the same points in the plane, and its cut was opened by lengthening its third vector. All values are from plane waves to 600 eV and the PAW datasets Si and O_GW_new. Stresses were corrected for the basis's Pulay stress. Moments, parallel on each face, were tried on the atoms that lose bonds, in the rigid cut and in any low slab with a gap under 0.6 eV. A magnetic state is given if it's over 4 meV lower, so where moments are just setting in, a traction can be too high by a few per cent of the peak. PBEsol and r²SCAN+rVV10 repeated the key energies, and the traction at r²SCAN's peak, as single points on its structures, strained to their own lattices, but for r²SCAN+rVV10, which is on r²SCAN's. HSE06 repeated the relaxed work on the unstrained structures and 6 k-points, with r²SCAN's change to the finer mesh added. The other functionals had the starting moments of r²SCAN's magnetic states, and tried no others. Bader's charges are from critic2. Neighbours are listed out to 1.97 Å, or to 1.22 times the nearest one's distance if that is more, and gaps are those on the k-mesh. There is no spin–orbit coupling, zero-point motion or temperature.", "known_errors": "On the cases calculated so far, the main method missed its check against published measurements, most of them taken from abstracts or at second hand: Griffith's toughness was off by 31% (0.18 MPa√m) at the median of 37 measured planes of brittle crystals, and too low in 25, and the order was right in 92% of the pairs whose measurements differ by over 30%. The plane of lowest toughness was one that is seen to cleave most readily in 36 of 47 crystals. In a sample of planes, a finer k-mesh or a thicker slab moved the work by under 1%, but by 3% where a face reconstructs deeply. Single points in a second code, our DFT code, on the same structures gave most works within 2%, and all within about 4%. With dispersion a slab still attracts its images: twice the vacuum raised such functionals' works by up to 0.013 J/m², which is 3% of a layered crystal's. A harder search of the wider cells was then added wherever a wider form competes, except in metallic elements, but such a plane may have a still lower one. The traction is that of the cut of the lowest rigid work, and on the learned potential another cut's peak is over 10% lower in 4% of planes.", "doubts": ["The cut's two faces differ, and charge or a field can pass between them through so thin a slab. The work may then depend on its thickness.", "Some of these results are doubtful; see the notes after them."], "rigid_work_of_separation_J_per_m2": {"r2SCAN": 6.95, "PBEsol": 6.62, "r2SCAN+rVV10": 7.18}, "relaxed_work_of_separation_J_per_m2": {"r2SCAN": 2.65, "PBEsol": 2.31, "r2SCAN+rVV10": 2.81, "HSE06": 2.57}, "agreement_on_the_lowest_work": "The methods span 0.5 J/m², or 19% of their mean size.", "peak_traction_GPa": {"r2SCAN": 53.5, "PBEsol": 49.3, "r2SCAN+rVV10": 54.1}, "agreement_on_the_traction": "The methods span 4.8 GPa, or 9% of their mean size.", "opening_at_the_peak_r2SCAN_ang": 0.6, "Griffith_toughness_r2SCAN_MPa_sqrt_m": [0.51, 0.54], "stiffness_along_the_normal_r2SCAN_GPa": 125, "cut": {"bonds_broken_in_the_cell": "2 Si–O of 1.61 Å, 2 Si–O of 1.62 Å", "outermost_atoms": "1 O on the upper face and 1 Si on the lower", "gap_between_its_atomic_planes_ang": 0.23, "bonds_broken_per_nm2": 8.1, "rigid_work_per_broken_bond_r2SCAN_eV": 5.38}, "perfect_crystal_r2SCAN": {"space_group": "P3_121 (152)", "conventional_cell_to_which_the_indices_refer": {"a_ang": 4.915, "c_ang": 5.412, "gamma": 120.0}, "gap_eV": 6.62, "atoms": [{"element": "Si", "neighbours_ang": "4 O at 1.615", "bader_charge_e": 3.27}, {"element": "O", "neighbours_ang": "2 Si at 1.615", "bader_charge_e": -1.63}]}, "starts_on_the_coarser_mesh_r2SCAN": [{"start": "the rigid cut", "work_J_per_m2": 4.01}, {"start": "the rigid cut", "cut": {"bonds_broken_in_the_cell": "4 Si–O of 1.61 Å", "outermost_atoms": "1 O on both faces", "shape": "the sides interlock by 0.85 Å"}, "work_J_per_m2": 4.71}, {"start": "the rigid cut", "cut": {"bonds_broken_in_the_cell": "4 Si–O of 1.62 Å", "outermost_atoms": "1 O on both faces", "shape": "the sides interlock by 1.94 Å"}, "work_J_per_m2": 4.49}, {"start": "the potential's lowest", "work_J_per_m2": 2.65, "ended": "as the one given"}, {"start": "the potential's lowest", "cut": {"bonds_broken_in_the_cell": "4 Si–O of 1.61 Å", "outermost_atoms": "1 O on both faces", "shape": "the sides interlock by 0.85 Å"}, "work_J_per_m2": 3.63}, {"start": "the potential's lowest", "cut": {"bonds_broken_in_the_cell": "4 Si–O of 1.62 Å", "outermost_atoms": "1 O on both faces", "shape": "the sides interlock by 1.94 Å"}, "work_J_per_m2": 4.49}, {"start": "a shake of the best", "work_J_per_m2": 2.65}], "relaxed_slab_r2SCAN": {"slab_gap_eV": 5.51, "ionisation_energy_of_the_highest_filled_level_which_may_be_a_surface_state_eV": {"upper_face": 8.21, "lower_face": 8.12}, "outermost_atoms_of_the_upper_face": [{"element": "O", "depth_ang": 0.0, "moved_outwards_ang": -0.12, "moved_sideways_ang": 0.11, "neighbours_ang": "1 Si at 1.622, 1 Si at 1.632", "bader_charge_e": -1.62}, {"element": "O", "depth_ang": 0.12, "moved_outwards_ang": -1.04, "moved_sideways_ang": 0.1, "neighbours_ang": "2 Si at 1.628", "bader_charge_e": -1.62}, {"element": "O", "depth_ang": 0.22, "moved_outwards_ang": -0.08, "moved_sideways_ang": 1.21, "neighbours_ang": "2 Si at 1.658", "bader_charge_e": -1.61}, {"element": "O", "depth_ang": 0.32, "moved_outwards_ang": 0.16, "moved_sideways_ang": 0.73, "neighbours_ang": "1 Si at 1.614, 1 Si at 1.649", "bader_charge_e": -1.62}, {"element": "O", "depth_ang": 0.64, "moved_outwards_ang": -1.39, "moved_sideways_ang": 0.09, "neighbours_ang": "2 Si at 1.629", "bader_charge_e": -1.62}], "outermost_atoms_of_the_lower_face": [{"element": "O", "depth_ang": 0.0, "moved_outwards_ang": -0.17, "moved_sideways_ang": 1.08, "neighbours_ang": "2 Si at 1.638", "bader_charge_e": -1.61}, {"element": "O", "depth_ang": 0.14, "moved_outwards_ang": -0.06, "moved_sideways_ang": 0.73, "neighbours_ang": "1 Si at 1.687, 1 Si at 1.697", "bader_charge_e": -1.6}, {"element": "O", "depth_ang": 0.68, "moved_outwards_ang": -0.25, "moved_sideways_ang": 0.61, "neighbours_ang": "2 Si at 1.690", "bader_charge_e": -1.62}, {"element": "Si", "depth_ang": 0.68, "moved_outwards_ang": 0.41, "moved_sideways_ang": 1.32, "neighbours_ang": "1 O at 1.640, 1 O at 1.666, 1 O at 1.687, 1 O at 1.707", "bader_charge_e": 3.21}, {"element": "O", "depth_ang": 0.79, "moved_outwards_ang": -0.1, "moved_sideways_ang": 1.0, "neighbours_ang": "2 Si at 1.665", "bader_charge_e": -1.63}], "structure": {"cell_ang": [[4.915, 0.0, 0.0], [0.0, 10.087, 0.0], [0.0, 0.0, 28.3]], "atoms_ang": ["Si -2.778 3.315 7.733", "O -3.819 4.179 6.814", "O -0.541 -3.421 6.959", "O -3.014 1.661 7.494", "O -6.216 4.069 7.599", "Si -0.037 -4.938 7.497", "O 0.959 -1.168 7.974", "Si 0.171 -2.611 8.268", "O 0.858 -4.083 8.673", "Si 1.257 0.435 8.467", "O -0.190 0.954 8.960", "O 1.714 -6.570 9.287", "O -0.847 -2.367 9.525", "O -2.629 0.369 9.715", "Si 3.691 -9.076 10.205", "O 3.509 -4.872 10.395", "Si 2.645 -6.229 10.567", "O 3.607 -7.533 10.708", "Si 3.607 -3.295 10.795", "O 2.146 -2.771 11.227", "O 4.175 -9.956 11.460", "O 1.687 -6.069 11.850", "O -0.313 -3.137 12.077", "Si 6.066 -12.684 12.484", "O 6.007 -8.498 12.710", "Si 5.070 -9.807 12.792", "O 6.007 -11.117 12.875", "Si 6.066 -6.930 13.101", "O 4.602 -6.390 13.508", "O 6.592 -13.515 13.762", "O 4.135 -9.691 14.106", "O 2.144 -6.729 14.360", "Si 8.523 -16.276 14.767", "O 8.464 -12.089 14.993", "Si 7.527 -13.399 15.076", "O 8.464 -14.708 15.158", "Si 8.523 -10.522 15.384", "O 7.059 -9.982 15.791", "O 9.050 -17.107 16.045", "O 6.631 -13.149 16.408", "O 4.618 -10.327 16.633", "Si 10.978 -19.829 17.033", "O 10.932 -15.583 16.728", "Si 10.142 -16.904 17.221", "O 11.012 -18.240 17.293", "Si 11.013 -14.179 17.516", "O 9.671 -13.641 18.251", "O 11.483 -20.595 18.379", "O 9.744 -16.504 18.770", "O 7.131 -14.431 18.731", "Si 14.318 -23.081 19.728", "O 13.622 -19.053 18.911", "Si 12.745 -20.386 19.359", "O 13.605 -21.698 19.447", "Si 13.140 -18.319 20.313", "O 11.925 -17.340 20.007", "O 13.343 -23.915 20.763", "O 12.480 -19.731 20.865", "O 9.434 -17.560 21.083", "Si 15.407 -26.759 20.214", "O 15.767 -22.890 20.446", "Si 16.736 -24.194 20.303", "O 15.831 -25.378 20.961"]}}, "notes_on_the_results": {"doubts": ["A trial of moments didn't converge, so a lower magnetic state may have been missed.", "The clean slab's relaxation reaches its held middle, whose bonds changed by up to 0.8% and whose forces reach 0.9 eV/Å. So a thicker slab may give a lower work.", "Atoms over 2 Å below the clean slab's faces moved by up to 1.0 Å, which in a metastable crystal may begin another phase. Part of the gain would then be the crystal's, and grow with the slab's thickness.", "Even in the plane's own cell, the clean faces are a reconstruction that the search found, and which may need heat to form. Relaxed as they were cut, their work without spin is 1.36 J/m², or 51%, higher."]}, "run_times": ["r²SCAN relaxation of the crystal, in VASP (9 atoms): 170 s on 32 vCPUs (AMD EPYC).", "a search of cuts and their faces on the learned potential PET-MAD (63 atoms): 898 s on 16 vCPUs (Intel Xeon).", "r²SCAN relaxation of a slab, in VASP, 6 runs (63 atoms): 2,547 to 20,848 s each on 32 vCPUs (AMD EPYC, Intel Xeon).", "r²SCAN relaxation of a slab, from a shake, in VASP (63 atoms): 2,988 s on 32 vCPUs (AMD EPYC).", "r²SCAN single point of a slab, in VASP, 6 runs (63 atoms): 423 to 19,394 s each on 32 vCPUs (AMD EPYC, Intel Xeon).", "r²SCAN single point of the closed cell, in VASP, 2 runs (63 atoms): 174 to 473 s each on 32 vCPUs (AMD EPYC).", "r²SCAN single point of a partly opened cut, in VASP, 10 runs (63 atoms): 410 to 12,195 s each on 32 vCPUs (AMD EPYC).", "PBEsol relaxation of the crystal, in VASP (9 atoms): 65 s on 32 vCPUs (AMD EPYC).", "PBEsol single point of the closed cell, in VASP (63 atoms): 135 s on 32 vCPUs (AMD EPYC).", "PBEsol single point of a slab, in VASP, 2 runs (63 atoms): 583 to 3,394 s each on 32 vCPUs (AMD EPYC).", "PBEsol single point of a partly opened cut, in VASP (63 atoms): 324 s on 32 vCPUs (AMD EPYC).", "r²SCAN+rVV10 single point of the closed cell, in VASP (63 atoms): 256 s on 32 vCPUs (AMD EPYC).", "r²SCAN+rVV10 single point of a slab, in VASP, 2 runs (63 atoms): 806 to 15,173 s each on 32 vCPUs (AMD EPYC, Intel Xeon).", "r²SCAN+rVV10 single point of a partly opened cut, in VASP (63 atoms): 361 s on 32 vCPUs (AMD EPYC).", "HSE06 single point of the closed cell, in VASP (63 atoms): 1,978 s on 32 vCPUs (AMD EPYC).", "HSE06 single point of a slab, in VASP (63 atoms): 8,107 s on 32 vCPUs (AMD EPYC).", "r²SCAN phonons and stiffness of the unstrained crystal, in VASP (36 atoms): 1,230 s on 32 vCPUs (AMD EPYC)."]}